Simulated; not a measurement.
{"property": "how strain changes a point defect's energies", "host": "zinc-blende GaAs", "formula": "GaAs", "defect": "Ga on a site of As paired with Si on a site of As", "symbol": "Ga_As–Si_As", "method": "Plane-wave PAW DFT, in a supercell of 256 sites with one k-point away from Γ, Gaussian smearing of 0.01 eV and no symmetry, at 0 K and without vibrations, dispersion or spin–orbit coupling. Each charge starts from its own lowest site, structure and spin, which a search of many sites, rebonded shapes and random moves had found in r²SCAN and HSE06, without strain and with an older build. Other low shapes or spins were tried again here, and any that came lower was taken. HSE06 relaxed the atoms to 0.005 eV/Å without strain, and to 0.01 at each strain of the series. DD-r²SCAN and r²SCAN each moved the atoms again, without strain. Each method has its own lattice and elastic constants, and its cutoff's middle is 390 eV in HSE06, 450 eV in DD-r²SCAN and 450 eV in r²SCAN. DD-r²SCAN is a dielectric-dependent global hybrid on r²SCAN, whose 8.6% of exact exchange is the inverse of r²SCAN's optical permittivity. G₀W₀ gives only the slope of the host's gap, on r²SCAN's orbitals and lattice and among 6×6×6 k-points, and warned that its gap or screening isn't converged. Each relaxed cell was searched for lower electronic states, with an open shell's net spin held. A strained one starts from the unstrained structure and magnetic order, so another form may come lower under strain. Dipoles come from the stress less the perfect supercell's, averaged over the defect's own symmetry. Charged formation energies have Kumagai and Oba's correction, with r²SCAN's static permittivity and its slope in the strain. Their dipoles take the band edge's own slope, in place of the program's estimated offset.", "known_error": "Against measurements, and as a share of their mean size, HSE06 missed the volumes of 12 dopants in Si, Ge, GaAs and diamond by 20% on average, the pressure shifts of 16 levels in Si, Ge, GaAs and InP by 19%, and the traceless dipoles of 6 defects in Si and diamond by 26%, with every clear sign right. Most of those levels' shifts are largely the band's own. No other host was checked, and so no oxide or nitride.", "definitions": "Strain and stress are positive in tension. The conventional cell's a lies along x and its b in the plane of x and y, and tensors are listed as xx, yy, zz, yz, xz and xy. The elastic dipole is minus the formation energy's slope in the strain, with the atoms' chemical potentials fixed. The relaxation volume is that energy's slope in the pressure, where 1 Å³ is 6.24 meV/GPa. It's the crystal's change of volume at a fixed number of sites. An atom's listed neighbours are only its nearest, and may leave out bonds that are over about a tenth longer. A charged defect's values depend on where its electrons go, and have the Fermi level tied to the valence band's top unless they name the conduction band. Where a strain splits either edge, dipoles and slopes take its mean, while the series takes the highest valence state and the lowest conduction one. Under biaxial strain the crystal is a film on the named plane with a free face, and under uniaxial stress a bar along the named direction with free sides, both by linear elasticity. Slopes are for the printed orientation under each equivalent plane or direction. The series takes at each sign the one that lowers the energy most, as if the defect could turn. Each charge is oriented and turned by itself, so the difference of two charges' printed slopes needn't be a level's.", "notes": ["At the charge +1: Another spin lay close in the search, so the spin is uncertain.", "At the charge 0: Another spin lay close in the search, so the spin is uncertain.", "By the search it can also take the charge -3 and -2, at which it wasn't strained.", "At a biaxial strain of -2% in HSE06, the charge -1 may have changed its form, as an atom moved 0.35 Å."], "host_crystal": {"space_group": "F-43m", "a_b_c_Å": {"HSE06": [5.684, 5.684, 5.684], "DD-r²SCAN": [5.658, 5.658, 5.658], "r²SCAN": [5.668, 5.668, 5.668]}, "volume_per_atom_Å3": {"HSE06": 22.95, "DD-r²SCAN": 22.64, "r²SCAN": 22.76}, "bulk_modulus_GPa": {"HSE06": 72, "DD-r²SCAN": 75, "r²SCAN": 72}, "elastic_constants_in_HSE06_GPa": {"C11": 117, "C12": 50, "C44": 60}, "band_gap_eV": {"HSE06": 1.28, "DD-r²SCAN": 1.4, "r²SCAN": 0.96}, "gap_under_pressure_meV_per_GPa": {"HSE06": 117.0, "DD-r²SCAN": 113.9, "r²SCAN": 110.7, "G₀W₀": 123.9}, "dipole_to_add_per_unit_charge_for_the_conduction_band_in_HSE06_eV": [8.4, 8.4, 8.4, 0.0, 0.0, 0.0]}, "states": [{"charge": 1, "net_spin_μB": 2, "structure_in_HSE06": {"point_group_within_0.04_Å": "m", "in_words": "One Si has 4 Ga at 2.36 to 2.45 Å, and lies on a site of As, which in the perfect crystal has 4 neighbours at a mean 2.46 Å. One Ga has 3 Ga at 2.56 to 2.58 Å, and lies 0.23 Å from a site of As, which in the perfect crystal has 4 neighbours at a mean 2.46 Å. The host's other largest moves are Ga by 0.38 Å. The largest moments, in μB, are 0.46 on Ga, 0.16 on Ga, 0.16 on Ga and 0.15 on Ga.", "nearest_atoms_Å": ["Si 1.47 -0.04 -1.47", "Ga -1.47 0.04 1.47", "Ga 0.30 -1.74 -0.30", "Ga 2.90 1.26 -0.08", "Ga 0.08 1.26 -2.90", "Ga 2.84 -1.54 -2.84", "Ga -2.85 1.39 -0.21", "Ga 0.21 1.39 2.85", "Ga -2.82 -1.68 2.82"]}, "Bader_charges_and_volumes_in_HSE06": "Si -0.28 e and 24.7 Å³; Ga +0.08 e and 26.5 Å³; the perfect host's As -0.82 e and 29.4 Å³; the perfect host's Ga +0.82 e and 16.5 Å³", "elastic_dipole_eV": {"HSE06": [3.6, 5.7, 3.6, -0.9, 2.5, 0.9], "DD-r²SCAN": [1.9, 4.8, 1.9, -1.0, 3.4, 1.0], "r²SCAN": [1.1, 4.1, 1.1, -0.9, 3.6, 0.9]}, "relaxation_volume_Å3": {"HSE06": 9.6, "DD-r²SCAN": 6.1, "r²SCAN": 4.6}, "relaxation_volume_with_the_Fermi_level_at_the_conduction_band_Å3": {"HSE06": 28.4, "DD-r²SCAN": 24.4, "r²SCAN": 22.4}, "slopes_of_the_formation_energy": {"meV_per_%_of_biaxial_strain": {"(0 0 1), (1 0 0)": {"HSE06": -63, "DD-r²SCAN": -51, "r²SCAN": -42}, "(0 1 0)": {"HSE06": -24, "DD-r²SCAN": 3, "r²SCAN": 13}}, "meV_per_%_of_strain_under_uniaxial_stress": {"[1 1 0], [0 1 -1]": {"HSE06": -40, "DD-r²SCAN": -35, "r²SCAN": -30}, "[1 -1 0], [0 1 1]": {"HSE06": -22, "DD-r²SCAN": -15, "r²SCAN": -12}, "[1 0 -1]": {"HSE06": 14, "DD-r²SCAN": 37, "r²SCAN": 43}, "[1 0 1]": {"HSE06": -38, "DD-r²SCAN": -33, "r²SCAN": -30}}}}, {"charge": 0, "net_spin_μB": 1, "structure_in_HSE06": {"point_group_within_0.04_Å": "1", "in_words": "One Si has 4 Ga at 2.36 to 2.45 Å, and lies on a site of As, which in the perfect crystal has 4 neighbours at a mean 2.46 Å. One Ga has 3 Ga at 2.42 to 2.57 Å, and lies 0.26 Å from a site of As, which in the perfect crystal has 4 neighbours at a mean 2.46 Å. The host's other largest moves are Ga by 0.39 Å. The largest moments, in μB, are 0.23 on Ga and 0.18 on Ga.", "nearest_atoms_Å": ["Si -0.04 1.46 -1.49", "Ga 0.04 -1.46 1.49", "Ga -1.74 0.30 -0.35", "Ga 1.29 2.89 -0.11", "Ga 1.27 0.08 -2.93", "Ga 1.38 0.16 2.69", "Ga -1.65 -2.80 2.65", "Ga -1.52 2.83 -2.87", "Ga 1.38 -2.83 -0.22"]}, "Bader_charges_and_volumes_in_HSE06": "Si -0.28 e and 24.6 Å³; Ga +0.05 e and 25.4 Å³", "elastic_dipole_eV": {"HSE06": [5.7, 3.2, 1.6, 2.2, -0.3, 3.4], "DD-r²SCAN": [5.4, 1.8, 0.2, 3.3, -0.3, 3.6], "r²SCAN": [5.2, 0.3, -1.0, 3.9, -0.1, 3.4]}, "relaxation_volume_Å3": {"HSE06": 7.7, "DD-r²SCAN": 5.2, "r²SCAN": 3.4}, "slopes_of_the_formation_energy": {"meV_per_%_of_biaxial_strain": {"(0 0 1)": {"HSE06": -75, "DD-r²SCAN": -70, "r²SCAN": -63}, "(0 1 0)": {"HSE06": -46, "DD-r²SCAN": -40, "r²SCAN": -41}, "(1 0 0)": {"HSE06": 1, "DD-r²SCAN": 26, "r²SCAN": 52}}, "meV_per_%_of_strain_under_uniaxial_stress": {"[1 1 0]": {"HSE06": -71, "DD-r²SCAN": -71, "r²SCAN": -65}, "[1 -1 0]": {"HSE06": -2, "DD-r²SCAN": 2, "r²SCAN": 3}, "[1 0 -1]": {"HSE06": -25, "DD-r²SCAN": -23, "r²SCAN": -21}, "[0 1 1]": {"HSE06": -23, "DD-r²SCAN": -21, "r²SCAN": -15}, "[0 1 -1]": {"HSE06": 23, "DD-r²SCAN": 46, "r²SCAN": 65}, "[1 0 1]": {"HSE06": -20, "DD-r²SCAN": -17, "r²SCAN": -19}}}}, {"charge": -1, "net_spin_μB": 0, "structure_in_HSE06": {"point_group_within_0.04_Å": "m", "in_words": "One Si has 4 Ga at 2.36 to 2.44 Å, and lies on a site of As, which in the perfect crystal has 4 neighbours at a mean 2.46 Å. One Ga has 3 Ga at 2.40 to 2.42 Å, and lies 0.25 Å from a site of As, which in the perfect crystal has 4 neighbours at a mean 2.46 Å. The host's other largest moves are Ga by 0.38 Å.", "nearest_atoms_Å": ["Si -0.04 1.46 -1.46", "Ga 0.04 -1.46 1.46", "Ga -1.75 0.31 -0.31", "Ga 1.28 0.07 -2.89", "Ga 1.28 2.89 -0.07", "Ga 1.27 0.16 2.72", "Ga 1.27 -2.72 -0.16", "Ga -1.65 -2.69 2.69", "Ga -1.52 2.84 -2.84"]}, "Bader_charges_and_volumes_in_HSE06": "Si -0.28 e and 24.6 Å³; Ga +0.04 e and 24.1 Å³", "elastic_dipole_eV": {"HSE06": [4.8, 2.3, 2.3, 4.1, -2.1, 2.1], "DD-r²SCAN": [4.6, 1.5, 1.5, 4.8, -2.3, 2.3], "r²SCAN": [4.4, 0.2, 0.2, 5.9, -2.1, 2.1]}, "relaxation_volume_Å3": {"HSE06": 6.9, "DD-r²SCAN": 5.4, "r²SCAN": 3.5}, "relaxation_volume_with_the_Fermi_level_at_the_conduction_band_Å3": {"HSE06": -11.8, "DD-r²SCAN": -12.9, "r²SCAN": -14.2}, "slopes_of_the_formation_energy": {"meV_per_%_of_biaxial_strain": {"(0 0 1), (0 1 0)": {"HSE06": -52, "DD-r²SCAN": -48, "r²SCAN": -44}, "(1 0 0)": {"HSE06": -4, "DD-r²SCAN": 10, "r²SCAN": 34}}, "meV_per_%_of_strain_under_uniaxial_stress": {"[1 1 0], [1 0 -1]": {"HSE06": -47, "DD-r²SCAN": -47, "r²SCAN": -44}, "[1 -1 0], [1 0 1]": {"HSE06": -4, "DD-r²SCAN": 0, "r²SCAN": 0}, "[0 1 1]": {"HSE06": -44, "DD-r²SCAN": -44, "r²SCAN": -43}, "[0 1 -1]": {"HSE06": 40, "DD-r²SCAN": 54, "r²SCAN": 76}}}}], "levels": [{"transition": "(+1/0)", "notes": ["In r²SCAN it lies outside the gap."], "above_the_valence_band_eV": {"HSE06": 0.1, "DD-r²SCAN": 0.1, "r²SCAN": -0.01}, "growth_of_its_distance_from_the_valence_band_meV_per_GPa": {"HSE06": -12, "DD-r²SCAN": -6, "r²SCAN": -8}, "growth_of_its_distance_from_the_conduction_band_meV_per_GPa": {"HSE06": 129, "DD-r²SCAN": 120, "r²SCAN": 119}}, {"transition": "(0/-1)", "above_the_valence_band_eV": {"HSE06": 0.34, "DD-r²SCAN": 0.34, "r²SCAN": 0.2}, "growth_of_its_distance_from_the_valence_band_meV_per_GPa": {"HSE06": -5, "DD-r²SCAN": 1, "r²SCAN": 1}, "growth_of_its_distance_from_the_conduction_band_meV_per_GPa": {"HSE06": 122, "DD-r²SCAN": 113, "r²SCAN": 110}}], "agreement_of_the_methods": "Each of the defect's volumes and slopes has 3 methods. Of the 28 that aren't close to zero, they differ on the sign of 3 (the biaxial slope for the charge +1 on (0 1 0), the biaxial slope for the charge -1 on (1 0 0) and the shift of (0/-1) from the valence band), and their range is a median 28% of the largest size. They differ on the order of the charges' volumes.", "series_in_HSE06": {"hydrostatic_pressure": {"volume_change_%": [-1.5, 0.0, 1.5], "pressure_GPa": [1.12, 0.0, -1.04], "band_gap_eV": [1.413, 1.285, 1.158], "charge_+1": {"change_in_formation_energy_meV": [59, 0, -66], "the_same_at_the_conduction_band_meV": [187, 0, -193], "mean_distance_from_Si_to_its_4_nearest_Ga_Å": [2.389, 2.397, 2.405], "mean_distance_from_Ga_to_its_3_nearest_Ga_Å": [2.552, 2.565, 2.578]}, "charge_0": {"change_in_formation_energy_meV": [49, 0, -55], "mean_distance_from_Si_to_its_4_nearest_Ga_Å": [2.387, 2.396, 2.405], "mean_distance_from_Ga_to_its_3_nearest_Ga_Å": [2.468, 2.48, 2.491]}, "charge_-1": {"change_in_formation_energy_meV": [45, 0, -52], "mean_distance_from_Si_to_its_4_nearest_Ga_Å": [2.388, 2.397, 2.407], "mean_distance_from_Ga_to_its_3_nearest_Ga_Å": [2.394, 2.403, 2.412]}, "(+1/0)_above_the_valence_band_eV": [0.088, 0.098, 0.109], "(0/-1)_above_the_valence_band_eV": [0.334, 0.338, 0.342]}, "biaxial_strain_on_(0 0 1)_unless_another_is_named": {"strain_%": [-2.0, -1.0, 0.0, 1.0, 2.0], "stress_GPa": [-2.67, -1.29, 0.0, 1.2, 2.32], "volume_change_per_unit_strain": 1.15, "band_gap_eV": [1.392, 1.342, 1.285, 1.114, 0.947], "rise_of_the_valence_top_beyond_its_mean_slope_meV": [82, 39, 0, 72, 141], "what_spin–orbit_coupling_would_add_to_that_rise_meV": [1, 1, 0, -29, -48], "charge_+1": {"plane": ["(0 1 0)", "(0 1 0)", null, "(0 0 1)", "(0 0 1)"], "change_in_formation_energy_meV": [43, 40, 0, 0, -21], "the_same_at_the_conduction_band_meV": [150, 97, 0, -170, -359], "mean_distance_from_Si_to_its_4_nearest_Ga_Å": [2.401, 2.4, 2.397, 2.406, 2.416], "mean_distance_from_Ga_to_its_3_nearest_Ga_Å": [2.565, 2.566, 2.565, 2.577, 2.591]}, "charge_0": {"plane": ["(1 0 0)", "(1 0 0)", null, "(0 0 1)", "(0 0 1)"], "change_in_formation_energy_meV": [-165, -42, 0, -81, -172], "mean_distance_from_Si_to_its_4_nearest_Ga_Å": [2.414, 2.405, 2.396, 2.405, 2.416], "mean_distance_from_Ga_to_its_3_nearest_Ga_Å": [2.486, 2.478, 2.48, 2.489, 2.5]}, "charge_-1": {"plane": ["(1 0 0)", "(1 0 0)", null, "(0 0 1)", "(0 0 1)"], "change_in_formation_energy_meV": [-192, -58, 0, -133, -275], "mean_distance_from_Si_to_its_4_nearest_Ga_Å": [2.417, 2.406, 2.397, 2.408, 2.418], "mean_distance_from_Ga_to_its_3_nearest_Ga_Å": [2.421, 2.408, 2.403, 2.412, 2.421]}, "(+1/0)_above_the_valence_band_eV": [-0.11, 0.016, 0.098, 0.016, -0.053], "notes": ["At -2% and +2%, (+1/0) lies in the valence band, so the charge +1 isn't stable in the gap there, though the supercell holds it."], "(0/-1)_above_the_valence_band_eV": [0.311, 0.321, 0.338, 0.287, 0.236]}, "uniaxial_stress_along_[1 1 0]_unless_another_is_named": {"strain_%": [-1.0, 0.0, 1.0], "stress_GPa": [-1.25, 0.0, 1.19], "volume_change_per_unit_strain": 0.56, "band_gap_eV": [1.27, 1.285, 1.2], "rise_of_the_valence_top_beyond_its_mean_slope_meV": [59, 0, 34], "what_spin–orbit_coupling_would_add_to_that_rise_meV": [-24, 0, -7], "charge_+1": {"direction": ["[1 0 -1]", null, "[1 1 0]"], "change_in_formation_energy_meV": [28, 0, -7], "the_same_at_the_conduction_band_meV": [13, 0, -92], "mean_distance_from_Si_to_its_4_nearest_Ga_Å": [2.404, 2.397, 2.401], "mean_distance_from_Ga_to_its_3_nearest_Ga_Å": [2.575, 2.565, 2.575]}, "charge_0": {"direction": ["[0 1 -1]", null, "[1 1 0]"], "change_in_formation_energy_meV": [-45, 0, -69], "mean_distance_from_Si_to_its_4_nearest_Ga_Å": [2.406, 2.396, 2.4], "mean_distance_from_Ga_to_its_3_nearest_Ga_Å": [2.489, 2.48, 2.487]}, "charge_-1": {"direction": ["[0 1 -1]", null, "[1 1 0]"], "change_in_formation_energy_meV": [-123, 0, -81], "mean_distance_from_Si_to_its_4_nearest_Ga_Å": [2.41, 2.397, 2.401], "mean_distance_from_Ga_to_its_3_nearest_Ga_Å": [2.413, 2.403, 2.409]}, "(+1/0)_above_the_valence_band_eV": [0.025, 0.098, 0.035], "(0/-1)_above_the_valence_band_eV": [0.26, 0.338, 0.327]}}, "run_times": ["r²SCAN relaxation and search for lower states of the perfect supercell, in the DFT code (256 atoms): 281 s on 32 vCPUs (AMD EPYC).", "r²SCAN relaxation, in the DFT code, 3 runs (256 atoms): 462 to 762 s each on 32 vCPUs (AMD EPYC 9755).", "r²SCAN relaxation, in the DFT code (256 atoms): 605 s on 16 vCPUs (Intel Xeon Platinum 8488C).", "HSE06 relaxation and search for lower states of the perfect supercell, in the DFT code (256 atoms): 90 s on one H200.", "HSE06 relaxation, in the DFT code, 4 runs (256 atoms): 32 to 78 s each on one H100.", "HSE06 relaxation and search for lower states, in the DFT code, 3 runs (256 atoms): 101 to 111 s each on one H100.", "HSE06 relaxations and searches for lower states under strain of the perfect supercell, in the DFT code, 7 runs (256 atoms): 166 to 315 s each on one H200.", "HSE06 relaxations and searches for lower states under strain, in the DFT code, 3 runs (256 atoms): 800 to 856 s each on one H100.", "DD-r²SCAN relaxation and search for lower states of the perfect supercell, in the DFT code (256 atoms): 122 s on one H200.", "DD-r²SCAN relaxation and search for lower states, in the DFT code, 3 runs (256 atoms): 150 to 173 s each on one H100.", "r²SCAN relaxation and search for lower states, in the DFT code, 3 runs (256 atoms): 1,281 to 1,321 s each on 32 vCPUs (AMD EPYC 9755, Intel Xeon 6975P-C)."]}